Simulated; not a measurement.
{"formula": "Ba2Ca2P2Se", "space_group": "I4/mmm", "property": "effective masses", "method": {"name": "r²SCAN+rVV10 without spin–orbit coupling or phonons, as the bare bands' conductivity masses, averaged over each edge's carriers at 300 K", "program": "The DFT code and BoltzTraP2 26.3.1", "known_error": "In our tests against HSE06 with spin–orbit coupling, r²SCAN's mean masses were 8% off for the electrons of 12 semiconductors and 13% off for the holes of nine, which were mostly too light."}, "notes": ["A carrier's mass is the harmonic mean over directions.", "The distance to the next band is the least at one k-point, among the states within 0.1 eV of the edge.", "Coordinates of k are in the reciprocal axes of the conventional cell."], "caution": "The crystal's structure or ground state is in some doubt; see the notes after the results.", "structure": {"cell": {"a": 5.207, "c": 16.902}, "sites": [["Ba", "4e", 0, 0, 0.1854], ["Ca", "4c", 0, 0.5, 0], ["P", "4e", 0, 0, 0.3754], ["Se", "2a", 0, 0, 0]], "relaxed_in": "r²SCAN+rVV10", "starting_structure": "a guess, made by putting other elements into a structure that a learned potential had relaxed, and scaling its cell"}, "values": {"electron_mass_mₑ": 0.38, "electron_masses_by_direction_mₑ": {"in the ab plane": 0.27, "along c": 1.6}, "electron_density_of_states_mass_mₑ": 0.46, "effective_density_of_conduction_states_at_300_K_per_cm3": 7.8e+18, "conduction_bottom_at": "zone-boundary point k = (0, 0, 1)", "distance_to_the_next_conduction_band_eV": 0.76, "hole_mass_mₑ": 0.7, "hole_masses_by_direction_mₑ": {"in the ab plane": 1.9, "along c": 0.31}, "hole_density_of_states_mass_mₑ": 2.1, "effective_density_of_valence_states_at_300_K_per_cm3": 7.5e+19, "valence_top_at": "near k = (0.13, 0.04, 0)", "distance_to_the_next_valence_band_eV": 0.19}, "ground_state": {"method": "r²SCAN+rVV10", "program": "dft", "energy_above_hull_meV_per_atom": 349, "magnetic_order": "none"}, "notes_on_the_results": {"notes": ["The remaining notes are on the crystal's structure and ground state.", "At its size, the gap in r²SCAN+rVV10 is typically 20 to 40% too narrow, by our tests, and can be under half the real one."]}, "run_times": {"this_property": ["r²SCAN+rVV10 single point with band energies, 2 runs (7 atoms, 100 k-points): 6 s (bands at 1 k-point) and 13 s (bands at 30 k-points) on 4 vCPUs (AMD EPYC).", "r²SCAN+rVV10 single point with band energies, 5 runs (7 atoms, 100 k-points): from 6 s (bands at 124 k-points) to 11 s (bands at 320 k-points) on 16 vCPUs (AMD EPYC), summing to 46 s.", "BoltzTraP2, band interpolation and Boltzmann transport (7 atoms, 4 bands, 554 irreducible k-points): 18 s on 4 vCPUs (AMD EPYC).", "Together these used 15 vCPU-minutes."]}}